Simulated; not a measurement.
{"formula": "BaNi2Bi2", "space_group": "C2/m", "property": "orbital make-up of the electronic states", "method": {"name": "r²SCAN, with Löwdin's projections of the states", "program": "our DFT code", "known_error": "In our tests on 61 crystals, our DFT code and VASP agreed within 0.05 eV on a centre and 1 point on a share nine times in ten, but another choice of orbitals often changes a share by 10 to 60% of itself, and typically moves a centre by 0.1 eV, or by 0.3 for an early metal's d and 0.7 for a metal's p."}, "notes": ["Our DFT code projects the states on free atoms' orbitals, made orthogonal by Löwdin's method, and our own script averages over energy, so counts and shares are approximate.", "A shell's centre is the mean energy of the middle 80% of its filled states, over all its element's atoms, and its marks are the means around their 10% and 90% points. Its count includes its share of the bonds, so a formally empty shell has one too.", "Energies are from the Fermi level, and states are counted down to −12 eV, or −17 for Ba 5p, Bi 6s and Bi 6p. A shell may have gaps between its marks, so its centre is a mean and needn't be a level. Weight in a distant band can pull a mark far out, and the centre too.", "Densities of states are of both spins, and are converged to about 5%, except beside narrow peaks and in dips. Those at the Fermi level are averaged over about 0.1 eV, so beside a steep edge they take in its tail.", "The rest of the states lies in shells that aren't named, such as most elements' outer s, or in no orbital, as between the atoms. Most metals' empty p shells aren't projected on, so their neighbours' counts and shares take in part of that weight.", "The empty d shell of Ba is projected on for the shares, and not for the counts.", "The d shell of Ba is wide enough to take in part of the neighbours' states, so its weight at the Fermi level can be too high.", "These states are calculated without spin–orbit coupling, which would split Ba 5p and Bi 6p."], "caution": "The crystal's structure or ground state is in some doubt; see the notes after the results.", "values": {"filled_shells": {"Ba 5p": {"electrons_per_atom": 6.0, "centre_eV": -13.95, "lower_mark_eV": -14.2, "upper_mark_eV": -13.4}, "Ni 3d": {"electrons_per_atom": 9.0, "centre_eV": -1.53, "lower_mark_eV": -2.8, "upper_mark_eV": -0.6}, "Bi 6s": {"electrons_per_atom": 1.8, "centre_eV": -11.26, "lower_mark_eV": -12.3, "upper_mark_eV": -7.7}, "Bi 6p": {"electrons_per_atom": 3.9, "centre_eV": -3.09, "lower_mark_eV": -5.1, "upper_mark_eV": -0.8}}, "states_at_the_fermi_level_per_eV_per_atom": 0.73, "mean_states_per_eV_per_atom_in_ranges_from_the_fermi_level": {"−1.5 to 0 eV": 1.55, "−0.3 to 0 eV": 0.75, "0 to 0.3 eV": 0.61, "0 to 1.5 eV": 0.43}, "shares_at_the_fermi_level_percent": {"Ni 3d": 48, "Bi 6p": 29, "Ba 5d": 14, "Bi 6s": 1, "the rest": 8}, "states_at_the_fermi_level_per_eV_per_atom_of_its_element": {"Ba 5d": 0.52, "Ni 3d": 0.87, "Bi 6s": 0.027, "Bi 6p": 0.53}}, "structure": {"cell": {"a": 12.167, "b": 4.473, "c": 4.808, "beta": 109.42}, "sites": [["Ba", "2a", 0, 0, 0], ["Ni", "4i", 0.2467, 0, 0.8434], ["Bi", "4i", 0.3459, 0, 0.4107]], "relaxed_in": "r²SCAN", "starting_structure": "a guess, made by putting other elements into another crystal's structure, and relaxing or resizing it with learned potentials"}, "ground_state": {"method": "r²SCAN", "program": "our DFT code", "energy_above_hull_meV_per_atom": 104, "magnetic_order": "none"}, "notes_on_the_results": {"notes": ["Within 1.5 eV of the Fermi level the density of states, per eV and atom and averaged over about 0.1 eV, is highest (3.01) at −1.35 eV. It stays above half of that from −2.12 to −0.78 eV, which reaches beyond those 1.5 eV. Within 1.5 eV of the Fermi level it is lowest (0.33) at +1.05 eV.", "The remaining notes are on the crystal's structure and ground state.", "Learned potentials relaxed some other structures of this formula and put them higher, and DFT didn't calculate them, so one may still be lower."]}, "run_times": {"this_property": ["Our DFT code, r²SCAN single point with density of states, 2 runs (5 atoms, 648 k-points, 3,840-point k-mesh for the density of states): 32 to 34 s each on 16 vCPUs (AMD EPYC).", "Of these, the runs added for the analysis of the shells (methods run: r²SCAN) used 8.5 vCPU-minutes.", "Of these, the runs added for the analysis of the Fermi level (methods run: r²SCAN) used 9.1 vCPU-minutes.", "A calculation may also rest on runs that weren't added for it."]}}